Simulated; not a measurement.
{"series": "On chlorides, heavier halides and chlorinated surfaces, a metal atom takes 2 THF", "what_changes": "the surface", "about": "These values are gathered from the members' own records, and the series may have further members that aren't given here. A pair of members is compared in the methods that have both. The methods disagree on it if two put it in opposite orders, each by more than any stated margin, and it's otherwise too close to tell if one is within that margin. Signs are counted likewise. A percentage is null where the mean size is within the margin. Agreement between methods doesn't show that they're right.", "quantities": [{"quantity": "the energy to take up the last ligand, in eV"}, {"quantity": "the energy for the atom to leave with its ligands, in eV", "methods_and_checks": ["A model of a step in thermal atomic layer etching. Materials and reagents are varied systematically, so this pair needn't be a known or workable etch. Each value is the energy of its equation's right side less the left, so a large positive one is a very unfavourable step. What isn't in square brackets is a gas. Each gas is the one written molecule, though some would condense or form dimers, as those of Al and Ga do strongly. Plane-wave PAW DFT, with no zero-point terms. Learned potentials proposed the structures, r²SCAN+rVV10 converged them, and any other method is a single point on those. RPBE has no dispersion term, so can put a state that dispersion binds, as it does a large adsorbed molecule, far too high. This sort of step hasn't been checked against measurements on surfaces. With two or more ligands on the atom, one search alone can miss a far lower form. "], "members": [{"member": "CoCl₂(10-14)", "note": "[Co with 2 THF] → [vacancy] + CoCl₂(THF)₂. With 2 THF, a form with a ligand on a neighbouring atom may lie lower. With 2 THF, 1 of the surface's own Cl has gone to a new site, and that state's energy includes this, on which the methods can differ much. HSE06-D3(BJ) is less sure here.", "r²SCAN+rVV10": 2.24, "HSE06-D3(BJ)": 2.32, "rev-vdW-DF2": 1.77, "RPBE": -0.35}, {"member": "CoCl₂(10-14) with one added CoCl₂ unit", "note": "[Co with 2 THF] → [vacancy] + CoCl₂(THF)₂. It starts from a rebuilt surface, 0.15 eV below the prepared one in r²SCAN+rVV10, in which the Co atom has moved 2.9 Å and has 4 Cl as neighbours. With 2 THF, the Co atom has moved 5.7 Å from its place in the rebuilt surface. HSE06-D3(BJ) and rev-vdW-DF2 are less sure here.", "r²SCAN+rVV10": 1.85, "HSE06-D3(BJ)": 1.81, "rev-vdW-DF2": 1.62, "RPBE": -0.2, "ωB97M-V": 1.99}, {"member": "CuCl(110)", "note": "One of its states wasn't found as a sound minimum, though it may have one."}, {"member": "CuCl₂(001)", "note": "[Cu with 2 THF] → [vacancy] + CuCl₂(THF)₂. With 2 THF, the Cu atom has moved 2.4 Å from its site, and is already partly removed. By a learned potential, the surface with 2 THF on its Cu atom is metastable by about 0.7 eV. HSE06-D3(BJ), RPBE and rev-vdW-DF2 are less sure here.", "r²SCAN+rVV10": 2.38, "HSE06-D3(BJ)": 2.45, "rev-vdW-DF2": 2.36, "RPBE": -0.07}, {"member": "LaCl₃(10-10)", "note": "[La with 2 THF] → [vacancy] + LaCl₃(THF)₂. By a learned potential, the surface with 2 THF on its La atom is metastable by about 0.5 eV.", "r²SCAN+rVV10": 4.3, "HSE06-D3(BJ)": 4.47, "rev-vdW-DF2": 3.84, "RPBE": 0.7, "ωB97M-V": 4.88}, {"member": "MgCl₂(10-14)", "note": "[Mg with 2 THF] → [vacancy] + MgCl₂(THF)₂. By a learned potential, the surface with 2 THF on its Mg atom is metastable by about 0.6 eV.", "r²SCAN+rVV10": 2.48, "HSE06-D3(BJ)": 2.56, "rev-vdW-DF2": 2.23, "RPBE": 0.36, "ωB97M-V": 2.64}, {"member": "MnCl₂(10-14)", "note": "[Mn with 2 THF] → [vacancy] + MnCl₂(THF)₂. By a learned potential, the surface with 2 THF on its Mn atom is metastable by about 0.5 eV.", "r²SCAN+rVV10": 2.44, "HSE06-D3(BJ)": 2.62, "rev-vdW-DF2": 1.98, "RPBE": -0.05, "ωB97M-V": 2.76}, {"member": "NiCl₂(10-14)", "note": "[Ni with 2 THF] → [vacancy] + NiCl₂(THF)₂. With 2 THF, a form with a ligand on a neighbouring atom may lie lower. With 2 THF, 1 of the surface's own Cl has gone to a new site, and that state's energy includes this, on which the methods can differ much. HSE06-D3(BJ) is less sure here.", "r²SCAN+rVV10": 2.74, "HSE06-D3(BJ)": 2.52, "rev-vdW-DF2": 2.41, "RPBE": 0.19, "ωB97M-V": 2.87}, {"member": "NiCl₂(10-14) with one added NiCl₂ unit", "note": "[Ni with 2 THF] → [vacancy] + NiCl₂(THF)₂. It starts from a rebuilt surface, 0.07 eV below the prepared one in r²SCAN+rVV10, in which the Ni atom has moved 2.9 Å and has 4 Cl as neighbours. With 2 THF, a form with a ligand on a neighbouring atom may lie lower. With 2 THF, the Ni atom has moved 5.6 Å from its place in the rebuilt surface. HSE06-D3(BJ) and rev-vdW-DF2 are less sure here.", "r²SCAN+rVV10": 2.19, "HSE06-D3(BJ)": 2.1, "rev-vdW-DF2": 1.96, "ωB97M-V": 2.26}, {"member": "chlorinated monoclinic HfO₂(-111), with 9.2 Cl per nm²", "note": "[Hf with 2 THF] → [vacancy] + HfCl₄(THF)₂. It starts from a rebuilt surface, 0.76 eV below the prepared one in r²SCAN+rVV10, in which the Hf atom has already come out onto the surface, 3.2 Å from its site, and has 5 Cl and 1 O as neighbours. Some O and Cl have also changed sites. With 2 THF, 1 of the surface's own O has changed site. That state's energy includes this, on which the methods can differ much. With 2 THF, the Hf atom has moved 5.6 Å from its place in the rebuilt surface, and is already partly removed. Around the vacancy, 1 of the surface's own O has changed site. That state's energy includes this, on which the methods can differ much. By a learned potential, the surface with 2 THF on its Hf atom is metastable by about 0.2 eV. Its own record lists a doubt.", "r²SCAN+rVV10": 1.87, "HSE06-D3(BJ)": 2.15, "rev-vdW-DF2": 1.58, "ωB97M-V": 2.07}, {"member": "α-PdCl₂(110)", "note": "[Pd with 2 THF] → [vacancy] + PdCl₂(THF)₂. By a learned potential, the surface with 2 THF on its Pd atom is metastable by about 0.7 eV. In r²SCAN+rVV10 the vacancy can heal by 1.3 eV.", "r²SCAN+rVV10": 3.43, "HSE06-D3(BJ)": 3.69, "rev-vdW-DF2": 2.93, "RPBE": 0.16}, {"member": "δ-ZnCl₂(100)", "note": "One of its states wasn't found as a sound minimum, though it may have one."}]}, {"quantity": "the energy of the whole removal from this site, in eV", "methods_and_checks": ["A model of a step in thermal atomic layer etching. Materials and reagents are varied systematically, so this pair needn't be a known or workable etch. Each value is the energy of its equation's right side less the left, so a large positive one is a very unfavourable step. What isn't in square brackets is a gas. Each gas is the one written molecule, though some would condense or form dimers, as those of Al and Ga do strongly. Plane-wave PAW DFT, with no zero-point terms. Learned potentials proposed the structures, r²SCAN+rVV10 converged them, and any other method is a single point on those. RPBE has no dispersion term, so can put a state that dispersion binds, as it does a large adsorbed molecule, far too high. This sort of step hasn't been checked against measurements on surfaces. With two or more ligands on the atom, one search alone can miss a far lower form. "], "members": [{"member": "CoCl₂(10-14)", "note": "[surface] + 2 THF → [vacancy] + CoCl₂(THF)₂. HSE06-D3(BJ) is less sure here.", "r²SCAN+rVV10": 0.74, "HSE06-D3(BJ)": 1.06, "rev-vdW-DF2": 0.41, "RPBE": 0.02, "ωB97M-V": 1.01}, {"member": "CoCl₂(10-14) with one added CoCl₂ unit", "note": "[surface] + 2 THF → [vacancy] + CoCl₂(THF)₂. It starts from a rebuilt surface, 0.15 eV below the prepared one in r²SCAN+rVV10, in which the Co atom has moved 2.9 Å and has 4 Cl as neighbours. HSE06-D3(BJ) and rev-vdW-DF2 are less sure here.", "r²SCAN+rVV10": -0.55, "HSE06-D3(BJ)": -0.58, "rev-vdW-DF2": -0.27, "RPBE": -0.49, "ωB97M-V": -0.76}, {"member": "CuCl(110)", "note": "One of its states wasn't found as a sound minimum, though it may have one."}, {"member": "CuCl₂(001)", "note": "[surface] + 2 THF → [vacancy] + CuCl₂(THF)₂. HSE06-D3(BJ), RPBE and rev-vdW-DF2 are less sure here.", "r²SCAN+rVV10": 1.87, "HSE06-D3(BJ)": 2.11, "rev-vdW-DF2": 1.57, "RPBE": 0.91}, {"member": "LaCl₃(10-10)", "note": "[surface] + 2 THF → [vacancy] + LaCl₃(THF)₂.", "r²SCAN+rVV10": 2.51, "HSE06-D3(BJ)": 2.73, "rev-vdW-DF2": 2.24, "RPBE": 0.8, "ωB97M-V": 2.9}, {"member": "MgCl₂(10-14)", "note": "[surface] + 2 THF → [vacancy] + MgCl₂(THF)₂.", "r²SCAN+rVV10": 0.88, "HSE06-D3(BJ)": 1.07, "rev-vdW-DF2": 0.82, "RPBE": 0.41, "ωB97M-V": 0.92}, {"member": "MnCl₂(10-14)", "note": "[surface] + 2 THF → [vacancy] + MnCl₂(THF)₂.", "r²SCAN+rVV10": 0.86, "HSE06-D3(BJ)": 1.18, "rev-vdW-DF2": 0.63, "ωB97M-V": 1.06}, {"member": "NiCl₂(10-14)", "note": "[surface] + 2 THF → [vacancy] + NiCl₂(THF)₂.", "r²SCAN+rVV10": 1.4, "HSE06-D3(BJ)": 1.44, "rev-vdW-DF2": 1.38, "RPBE": 0.87, "ωB97M-V": 1.4}, {"member": "NiCl₂(10-14) with one added NiCl₂ unit", "note": "[surface] + 2 THF → [vacancy] + NiCl₂(THF)₂. It starts from a rebuilt surface, 0.07 eV below the prepared one in r²SCAN+rVV10, in which the Ni atom has moved 2.9 Å and has 4 Cl as neighbours. RPBE and rev-vdW-DF2 are less sure here.", "r²SCAN+rVV10": -0.48, "HSE06-D3(BJ)": -0.43, "ωB97M-V": -0.57}, {"member": "chlorinated monoclinic HfO₂(-111), with 9.2 Cl per nm²", "note": "[surface] + 2 THF → [vacancy] + HfCl₄(THF)₂. It starts from a rebuilt surface, 0.76 eV below the prepared one in r²SCAN+rVV10, in which the Hf atom has already come out onto the surface, 3.2 Å from its site, and has 5 Cl and 1 O as neighbours. Some O and Cl have also changed sites. Around the vacancy, 1 of the surface's own O has changed site. That state's energy includes this, on which the methods can differ much. Its own record lists a doubt.", "r²SCAN+rVV10": 0.33, "HSE06-D3(BJ)": 0.77, "rev-vdW-DF2": 0.2}, {"member": "α-PdCl₂(110)", "note": "[surface] + 2 THF → [vacancy] + PdCl₂(THF)₂. In r²SCAN+rVV10 the vacancy can heal by 1.3 eV.", "r²SCAN+rVV10": 2.65, "HSE06-D3(BJ)": 3.19, "rev-vdW-DF2": 2.32, "RPBE": 1.09}, {"member": "δ-ZnCl₂(100)", "note": "[surface] + 2 THF → [vacancy] + ZnCl₂(THF)₂. In r²SCAN+rVV10 the vacancy can heal by 0.8 eV.", "r²SCAN+rVV10": 0.86, "HSE06-D3(BJ)": 1.11, "rev-vdW-DF2": 0.84, "RPBE": 0.64, "ωB97M-V": 0.86}]}, {"quantity": "the energy of the whole removal from the bulk crystal, in eV", "methods_and_checks": ["A model of a step in thermal atomic layer etching. Materials and reagents are varied systematically, so this pair needn't be a known or workable etch. Each value is the energy of its equation's right side less the left, so a large positive one is a very unfavourable step. What isn't in square brackets is a gas. Each gas is the one written molecule, though some would condense or form dimers, as those of Al and Ga do strongly. Plane-wave PAW DFT, with no zero-point terms. Learned potentials proposed the structures, r²SCAN+rVV10 converged them, and any other method is a single point on those. RPBE has no dispersion term, so can put a state that dispersion binds, as it does a large adsorbed molecule, far too high. This sort of step hasn't been checked against measurements on surfaces. With two or more ligands on the atom, one search alone can miss a far lower form. "], "members": [{"member": "CoCl₂(10-14)", "note": "[Co's share of the crystal] + 2 THF → CoCl₂(THF)₂. It doesn't depend on the face.", "r²SCAN+rVV10": 0.2, "RPBE": -0.09, "ωB97M-V": 0.28}, {"member": "CoCl₂(10-14) with one added CoCl₂ unit", "note": "[Co's share of the crystal] + 2 THF → CoCl₂(THF)₂. It doesn't depend on the face.", "r²SCAN+rVV10": 0.2, "RPBE": -0.09, "ωB97M-V": 0.28}, {"member": "CuCl(110)", "note": "One of its states wasn't found as a sound minimum, though it may have one."}, {"member": "CuCl₂(001)", "note": "[Cu's share of the crystal] + 2 THF → CuCl₂(THF)₂. It doesn't depend on the face.", "r²SCAN+rVV10": 0.32, "HSE06-D3(BJ)": 0.51, "rev-vdW-DF2": 0.35}, {"member": "LaCl₃(10-10)", "note": "[La's share of the crystal] + 2 THF → LaCl₃(THF)₂. It doesn't depend on the face.", "r²SCAN+rVV10": 1.07, "HSE06-D3(BJ)": 1.28, "rev-vdW-DF2": 0.92, "RPBE": 0.08, "ωB97M-V": 1.26}, {"member": "MgCl₂(10-14)", "note": "[Mg's share of the crystal] + 2 THF → MgCl₂(THF)₂. It doesn't depend on the face.", "r²SCAN+rVV10": 0.2, "rev-vdW-DF2": 0.16, "RPBE": -0.04, "ωB97M-V": 0.23}, {"member": "MnCl₂(10-14)", "note": "[Mn's share of the crystal] + 2 THF → MnCl₂(THF)₂. It doesn't depend on the face.", "HSE06-D3(BJ)": 0.58, "rev-vdW-DF2": 0.22, "RPBE": -0.03, "ωB97M-V": 0.44}, {"member": "NiCl₂(10-14)", "note": "[Ni's share of the crystal] + 2 THF → NiCl₂(THF)₂. It doesn't depend on the face.", "r²SCAN+rVV10": 0.59, "HSE06-D3(BJ)": 0.69, "rev-vdW-DF2": 0.66, "RPBE": 0.37, "ωB97M-V": 0.56}, {"member": "NiCl₂(10-14) with one added NiCl₂ unit", "note": "[Ni's share of the crystal] + 2 THF → NiCl₂(THF)₂. It doesn't depend on the face.", "r²SCAN+rVV10": 0.59, "HSE06-D3(BJ)": 0.69, "rev-vdW-DF2": 0.66, "RPBE": 0.37, "ωB97M-V": 0.56}, {"member": "α-PdCl₂(110)", "note": "[Pd's share of the crystal] + 2 THF → PdCl₂(THF)₂. It doesn't depend on the face.", "r²SCAN+rVV10": 0.36, "HSE06-D3(BJ)": 0.65, "RPBE": 0.19}, {"member": "δ-ZnCl₂(100)", "note": "[Zn's share of the crystal] + 2 THF → ZnCl₂(THF)₂. It doesn't depend on the face.", "r²SCAN+rVV10": -0.11, "HSE06-D3(BJ)": 0.11, "rev-vdW-DF2": -0.07, "RPBE": -0.09, "ωB97M-V": -0.1}]}]}